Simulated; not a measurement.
{"formula": "La8Sn5S", "space_group": "I-4", "property": "magnetic ground state among collinear orders", "method": {"name": "r²SCAN", "program": "dft", "known_error": "On metals with no moment on V to Ni or in an f shell in our tests, it told rightly whether a magnet has a net moment or is an antiferromagnet in 4 of 7, gave moments to 7 of 18 that have no magnetic order, and made weak magnets' moments several times too large. Its competing phases and elements may have used any of our builds. Put on one zero, their energies agreed within 0.13 meV per atom in nine of ten, but about one magnetic run in fifty ended in another state."}, "notes": ["The moments are spins alone, and a site's is that within a sphere whose radius is about 0.4 of its atom's shortest bond.", "A label such as La1 counts that element's sites, in the structure's order.", "The values with spin–orbit coupling rest on a further run, with no atom moved and the spins started along c. All the others leave it out.", "The polarisation is averaged over about 0.1 eV."], "caution": "Some of these results are doubtful; see the notes after them.", "structure": {"cell": {"a": 9.649, "c": 9.823}, "sites": [["La", "8g", 0.073, 0.3191, 0.94], ["La", "8g", 0.0689, 0.1952, 0.3003], ["Sn", "2a", 0, 0, 0], ["Sn", "8g", 0.1226, 0.2475, 0.623], ["S", "2c", 0, 0.5, 0.25]], "relaxed_in": "r²SCAN", "starting_structure": "a guess, made by putting other elements into a known structure and scaling its cell"}, "values": {"magnetic_order": "ferromagnetic", "kind_of_order_is_decided_in_this_method": false, "net_moment_μB_per_formula_unit": 1.8, "magnetisation_T": 0.046, "site_moments_μB": {"La1": 0.09, "La2": 0.09, "Sn1": -0.03}, "spin_polarisation_at_fermi_level_percent": 47, "with_spin_orbit": {"net_spin_moment_μB_per_formula_unit": 0.94}, "without_it_on_the_same_k_points": {"net_spin_moment_μB_per_formula_unit": 0.91}, "list_of_orders": [{"order": "parallel spins", "energy_meV_per_magnetic_atom": 0}, {"order": "no moments", "energy_meV_per_magnetic_atom": 4.0}]}, "ground_state": {"method": "r²SCAN", "program": "dft", "energy_above_hull_meV_per_atom": 81}, "notes_on_the_results": {"notes": ["By their coarse meshes of k-points, the list's energies can be several meV off.", "The magnetic order is undecided, since the lowest states are too close to rank with confidence. One of them has no moments, and the values are for another. The pairs that S bridges at over 140° are La–S–La at 6.03 Å (161°). DFT often gives a metal weak moments that the real one lacks, so this one's may not be real.", "This is the lowest state found from eight collinear starts. The list's distances and energies, per La, are from rougher runs with fewer k-points, on the structure relaxed from parallel spins. With the full k-points, and relaxed only where that promised a gain, the best other state lies 2.1 meV per La higher.", "Its states at the Fermi level have no value with spin–orbit coupling, since the ground state and the further runs with it and without it don't all have the same net moment, which may or may not be the coupling's doing."]}}